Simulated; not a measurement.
{"material": "P6₃/mmc Ru(0001) on P-4m2 HgCdTe₂(100) [zincblende (110)]", "family": "metals on semiconductors and insulators", "design": {"substrate": "HgCdTe2", "film": "Ru", "fit": 1}, "method": "One abrupt interface between two stoichiometric slabs in vacuum, at 0 K, with the film strained to the substrate. Indices are on the axes of each space group's standard setting. Each crystal was relaxed beforehand in r²SCAN+rVV10 in VASP. The learned potential PET-MAD ranked its faces and endings, and with D3 chose the arrangement, and but for magnetic metals and some other magnets set the film's thinning and inner displacements and each slab's far face, which DFT holds as they are. r²SCAN+rVV10 in our DFT code (PAW, 480 eV, dipole correction) relaxed up to 6 Å on each side of the interface, and the same atoms of each slab alone, for up to three pairs of endings. The values are those of the pair with the highest work of separation less the cost of its two cuts, which is the potential's less what the bare slabs gain in DFT. Band edges are those of the unstrained bulk crystals in HSE06, plus any spin–orbit shift from r²SCAN in VASP, lined up by the atoms' potentials in each slab's middle, and followed to the interface along any field there.", "check_against_measurements": {"summary": "The barriers were compared with published measurements on 249 pairs, whatever face was measured and with a pair's two barriers related by its measured gap, and were 0.45 eV off for electrons and 0.53 for holes (root mean square), with the largest misses on wide gaps. Their differences between two substrates under one metal beat predicting none, though for electrons only narrowly without the gaps of over 5 eV, but those between two metals on one substrate didn't: they were 0.44 eV off against 0.38, though 70% of those measured at 0.2 eV or more had the right sign. The works were compared with those of 62 pairs, mostly from liquid drops on ceramics or glass and then raised by 28% (the median by which the solid metals' calculated surface energies exceed their liquids' measured surface tensions), and were 0.76 J/m² too high on average, most of all on nitrides, SiC and diamond, and their differences were worse than predicting none (1.04 against 0.54 J/m²). The dipole is unchecked. Where two metals' barriers were calculated to differ by 0.65 eV or more, the measured difference was typically a third of that, so a ranking of metals is the calculation's, and may not hold in real contacts. The 25 electron barriers that were calculated at 0.6 eV or less, with 1.5 eV or more for holes, were 0.5 eV too low on average. About a fifth of the library was added after this comparison: most of its magnets, ordered alloys and semimetals, every crystal of over 24 atoms, and those with Pr, Nd or a noble gas. Eleven electron barriers with those metals, seven of them Cr's, were then 0.77 eV off, or 0.43 without Cr on BN, which was 2.2 eV too low. Three more were stopped unfinished.", "properties": {"electron barrier": {"bar": "missed, with an error in a change of substrate of 0.63 eV, against a bar of 0.40 and 1.31 for predicting no change", "least_change_taken_as_resolved": "0.65 eV"}, "hole barrier": {"bar": "missed, with an error in a change of substrate of 0.80 eV, against a bar of 0.40 and 1.71 for predicting no change", "least_change_taken_as_resolved": "0.8 eV"}}, "failed": {"a barrier's change between two metals on one substrate": "an error of 0.44 eV, against a bar of 0.40 and 0.38 for predicting no change", "work of separation": "an error in a change of 1.04 J/m², against a bar of 0.45 and 0.54 for predicting no change"}}, "known_limit": "Against measurements of liquid metals on crystals with a gap, this method's works of separation did worse than predicting no change. They are those of ideal, clean faces, and can be many times the measured ones, above all on diamond, SiC and nitrides.", "warnings": ["Spin–orbit coupling may close or invert HgCdTe₂'s gap, which these edges don't allow for, so they may be out by a few tenths of an eV.", "Under this face, HgCdTe₂'s ordered cell has planes with unlike shares of Hg and Cd, where a random alloy's are alike. So its bare levels and the values belong to this ordering and ending, and needn't be the alloy's.", "HgCdTe₂ is a small ordered cell, which stands for a crystal whose mixed atoms are usually disordered. Its gap and band edges may differ from a random one's by a few tenths of an eV.", "Nothing tests how far the two crystals would react in time, or whether this interface could be grown. Other faces, endings or oxygen contents can give very different values."], "caution": "Some of these results are doubtful; see the notes after them.", "substrate": {"formula": "HgCdTe2", "space_group": "P-4m2", "lattice_lengths_A": [4.609, 4.609, 6.555], "face": "(100)", "cells_in_the_ending": 1, "outer_planes_before_relaxing": "HgTe, CdTe at 2.3 Å", "on_the_relaxed_bare_face": "each element's outermost atom lies at a depth of 0.0 Å for Te, 0.8 Å for Hg and 2.4 Å for Cd", "hse06_gap_eV": 0.43, "r2scan_rvv10_gap_without_spin_orbit_coupling_eV": 0.29, "spin_orbit_coupling_included": true, "bare_ionisation_energy_eV": 5.2, "bare_electron_affinity_eV": 4.77}, "film": {"formula": "Ru", "space_group": "P6_3/mmc", "lattice_lengths_A": [2.699, 2.699, 4.267], "face": "(0001)", "cells_in_the_ending": 1, "outer_planes_before_relaxing": "Ru, Ru at 2.1 Å", "note": "The lattice lengths are the unstrained crystal's, and the bare levels the strained film's.", "bare_work_function_eV": 5.22}, "fit": "10 cells of Ru(0001) on 2 of HgCdTe₂(100), with [1-100] along [010], in 60.4 Å² and 100 atoms; the film is strained by −1.4% and −2.9% in the plane and +1.1% along its normal", "values": {"electron_barrier_eV": -0.53, "hole_barrier_eV": 0.97, "work_of_separation_J_per_m2": 1.86, "shortest_distance_across_A": 2.65, "interface_dipole_eV": 0.98}, "standard_errors": {"electron_barrier_eV": 0.53, "hole_barrier_eV": 0.53, "interface_dipole_eV": 0.53}, "definitions": {"electron_barrier_eV": "The substrate's conduction edge less the Fermi level.", "hole_barrier_eV": "The Fermi level less the substrate's valence edge.", "work_of_separation_J_per_m2": "The energy to part the interface into two relaxed slabs, with the film still strained.", "shortest_distance_across_A": "The shortest distance between an atom of the substrate and one of the film.", "interface_dipole_eV": "How far joining raises the film's levels against the substrate's, from where a common vacuum level puts them.", "standard_errors": "Rough allowances for tied endings, a field in a slab, charge in r²SCAN's bands or a semimetal's gap on the k-mesh. They aren't statistical, and leave out the method's own error."}, "search": ["the learned potential PET-MAD, with D3's dispersion, relaxed 32 placings of 2 pairs of endings, and has a work of separation of 1.83 J/m² for this one", "HgCdTe₂ ends, before relaxing and in one cell of its face, in HgTe, CdTe at 2.3 Å", "Ru ends, before relaxing and in one cell of its face, in Ru, Ru at 2.1 Å", "HgCdTe₂'s indices are on its ordered cell's axes, and its (100) is the (110) face of its parent zincblende"], "other_endings": ["in the same DFT with HgCdTe₂ ending in CdTe, HgTe at 2.3 Å, which ranks 0.13 J/m² behind: electron barrier −0.52 eV, hole barrier 0.96 eV, dipole +1.07 eV and work of separation 1.73 J/m², with a bare ionisation energy of 5.10 eV for HgCdTe₂ and Ru–Te nearest across (its joined cell's furthest atom, of Cd, moved 0.74 Å; less sure, for charge in r²SCAN's own bands and a negative barrier)"], "bonding": "shortest distance across 2.65 Å (Ru–Te, the film's atom first); contacts within 1.17 times their covalent radii and 0.7 Å of both atoms' shortest: Ru–Te 9.9 per nm² at 2.65–2.76 Å, Ru–Hg 9.9 per nm² at 2.73–2.90 Å", "structure": {"cell_A": [[4.609, 0.0, 0.0], [0.0, 13.11, 0.0], [0.0, 0.0, 48.0]], "symbols": "Cd Te Hg Te Cd Te Hg Te Cd Te Hg Te Cd Te Hg Te Cd Te Hg Te Cd Te Hg Te Cd Te Hg Te Cd Te Hg Te Cd Te Hg Te Cd Te Hg Te Ru Ru Ru Ru Ru Ru Ru Ru Ru Ru Ru Ru Ru Ru Ru Ru Ru Ru Ru Ru Ru Ru Ru Ru Ru Ru Ru Ru Ru Ru Ru Ru Ru Ru Ru Ru Ru Ru Ru Ru Ru Ru Ru Ru Ru Ru Ru Ru Ru Ru Ru Ru Ru Ru Ru Ru Ru Ru Ru Ru", "substrate_atoms": 40, "positions_from_the_learned_potential_A": [[2.31, 2.85, 7.72], [0.0, 1.51, 6.9], [0.0, 0.12, 9.32], [2.31, 4.98, 9.49], [2.3, 3.28, 11.74], [0.0, 1.65, 11.74], [0.0, 0.0, 14.05], [2.3, 4.91, 14.05], [2.3, 3.28, 16.35], [0.0, 1.65, 16.35], [0.0, 0.0, 18.66], [2.3, 4.91, 18.66], [2.3, 3.28, 20.96], [0.0, 1.65, 20.96], [0.0, 0.0, 23.27], [2.3, 4.91, 23.27], [2.48, 3.33, 25.55], [0.16, 1.71, 25.53], [0.22, 0.86, 28.13], [2.6, 4.46, 28.25], [2.31, 9.4, 7.72], [0.0, 8.07, 6.9], [0.0, 6.68, 9.32], [2.31, 11.53, 9.49], [2.3, 9.83, 11.74], [0.0, 8.2, 11.74], [0.0, 6.56, 14.05], [2.3, 11.46, 14.05], [2.3, 9.83, 16.35], [0.0, 8.2, 16.35], [0.0, 6.56, 18.66], [2.3, 11.46, 18.66], [2.3, 9.83, 20.96], [0.0, 8.2, 20.96], [0.0, 6.56, 23.27], [2.3, 11.46, 23.27], [2.13, 9.89, 25.55], [4.45, 8.26, 25.54], [4.41, 7.39, 28.13], [2.04, 11.02, 28.27], [4.26, 9.8, 41.1], [3.48, 11.11, 39.02], [4.26, 9.8, 36.86], [3.48, 11.11, 34.72], [4.26, 9.8, 32.56], [3.5, 11.1, 30.46], [4.26, 12.42, 41.1], [3.48, 0.62, 39.02], [4.26, 12.42, 36.86], [3.48, 0.62, 34.72], [4.26, 12.42, 32.54], [3.46, 0.64, 30.51], [1.96, 11.11, 41.1], [1.18, 12.42, 39.02], [1.95, 11.11, 36.86], [1.18, 12.42, 34.72], [1.95, 11.11, 32.51], [1.16, 12.45, 30.39], [4.26, 1.93, 41.1], [3.48, 3.25, 39.02], [4.26, 1.93, 36.86], [3.48, 3.25, 34.72], [4.26, 1.93, 32.57], [3.48, 3.22, 30.45], [1.96, 0.62, 41.1], [1.18, 1.93, 39.02], [1.95, 0.62, 36.86], [1.18, 1.94, 34.72], [1.94, 0.62, 32.56], [1.17, 1.94, 30.51], [4.26, 4.56, 41.1], [3.48, 5.87, 39.02], [4.26, 4.56, 36.86], [3.48, 5.87, 34.72], [4.24, 4.56, 32.53], [3.48, 5.89, 30.39], [1.96, 3.25, 41.1], [1.18, 4.56, 39.02], [1.95, 3.24, 36.86], [1.17, 4.56, 34.71], [1.95, 3.25, 32.54], [1.16, 4.55, 30.46], [4.26, 7.18, 41.1], [3.48, 8.49, 39.02], [4.26, 7.18, 36.86], [3.48, 8.49, 34.73], [4.26, 7.18, 32.54], [3.47, 8.49, 30.51], [1.96, 5.87, 41.1], [1.18, 7.18, 39.02], [1.95, 5.87, 36.86], [1.18, 7.17, 34.72], [1.96, 5.86, 32.53], [1.19, 7.19, 30.5], [1.96, 8.49, 41.1], [1.18, 9.8, 39.02], [1.95, 8.49, 36.86], [1.18, 9.81, 34.72], [1.95, 8.49, 32.57], [1.16, 9.76, 30.45]], "relaxed_positions_A": [[2.31, 2.85, 7.72], [0.0, 1.51, 6.9], [0.0, 0.12, 9.32], [2.31, 4.98, 9.49], [2.3, 3.28, 11.74], [0.0, 1.65, 11.74], [0.0, 0.0, 14.05], [2.3, 4.91, 14.05], [2.3, 3.28, 16.35], [0.0, 1.65, 16.35], [0.0, 0.0, 18.66], [2.3, 4.91, 18.66], [2.3, 3.28, 20.96], [0.0, 1.65, 20.96], [0.0, 0.0, 23.27], [2.3, 4.91, 23.27], [2.41, 3.3, 25.59], [0.1, 1.67, 25.53], [0.26, 0.82, 28.14], [2.59, 4.5, 28.23], [2.31, 9.4, 7.72], [0.0, 8.07, 6.9], [0.0, 6.68, 9.32], [2.31, 11.53, 9.49], [2.3, 9.83, 11.74], [0.0, 8.2, 11.74], [0.0, 6.56, 14.05], [2.3, 11.46, 14.05], [2.3, 9.83, 16.35], [0.0, 8.2, 16.35], [0.0, 6.56, 18.66], [2.3, 11.46, 18.66], [2.3, 9.83, 20.96], [0.0, 8.2, 20.96], [0.0, 6.56, 23.27], [2.3, 11.46, 23.27], [2.18, 9.87, 25.59], [4.49, 8.24, 25.52], [4.42, 7.38, 28.14], [2.04, 11.02, 28.25], [4.26, 9.82, 41.13], [3.48, 11.13, 39.05], [4.26, 9.81, 36.88], [3.48, 11.13, 34.7], [4.25, 9.82, 32.56], [3.48, 11.12, 30.47], [4.26, 12.44, 41.13], [3.48, 0.64, 39.05], [4.26, 12.44, 36.88], [3.48, 0.64, 34.7], [4.26, 12.44, 32.55], [3.47, 0.66, 30.5], [1.96, 11.13, 41.13], [1.18, 12.44, 39.05], [1.96, 11.13, 36.88], [1.18, 12.43, 34.7], [1.95, 11.13, 32.53], [1.17, 12.45, 30.43], [4.26, 1.95, 41.13], [3.48, 3.26, 39.05], [4.26, 1.95, 36.88], [3.49, 3.26, 34.7], [4.26, 1.94, 32.56], [3.47, 3.24, 30.45], [1.96, 0.64, 41.13], [1.18, 1.95, 39.05], [1.96, 0.64, 36.88], [1.18, 1.95, 34.7], [1.95, 0.64, 32.55], [1.17, 1.95, 30.49], [4.26, 4.57, 41.13], [3.48, 5.88, 39.05], [4.26, 4.57, 36.88], [3.49, 5.88, 34.7], [4.24, 4.57, 32.55], [3.47, 5.9, 30.44], [1.96, 3.26, 41.13], [1.18, 4.57, 39.05], [1.96, 3.26, 36.88], [1.18, 4.57, 34.7], [1.95, 3.26, 32.54], [1.16, 4.57, 30.47], [4.26, 7.19, 41.13], [3.48, 8.5, 39.05], [4.26, 7.19, 36.88], [3.49, 8.51, 34.7], [4.26, 7.2, 32.54], [3.47, 8.5, 30.5], [1.96, 5.88, 41.13], [1.18, 7.19, 39.05], [1.96, 5.88, 36.88], [1.18, 7.19, 34.7], [1.95, 5.88, 32.55], [1.17, 7.21, 30.5], [1.96, 8.5, 41.13], [1.18, 9.82, 39.05], [1.96, 8.5, 36.88], [1.18, 9.82, 34.7], [1.95, 8.5, 32.56], [1.17, 9.79, 30.46]], "largest_force_eV_per_A": 0.018}, "notes_on_the_results": {"warnings": ["The Fermi level has reached r²SCAN's own conduction band, whose carriers hold it back, so the barriers are less sure. The edges are read just behind the relaxed atoms.", "A negative barrier's size isn't reliable, since the edges were corrected after the charge had settled, and the k-mesh misses the band's extremum. It means that there is little or no barrier, and that the other is about the gap."]}, "run_times": ["structure search with the learned potential PET-MAD and D3 (100 atoms): 164 s on 16 vCPUs (AMD EPYC).", "r²SCAN+rVV10 potentials and edges of a bulk crystal in our DFT code (4 atoms): 4 s on 16 vCPUs (AMD EPYC).", "HSE06 band edges of a bulk crystal in our DFT code (4 atoms): 8 s on 16 vCPUs (AMD EPYC).", "r²SCAN+rVV10 relaxation of a slab in our DFT code, 5 runs (40 to 100 atoms): 54 to 330 s each on 16 vCPUs (AMD EPYC, Intel Xeon).", "r²SCAN+rVV10 single point of a slab in our DFT code, 2 runs (100 atoms): 354 to 394 s each on 60 vCPUs (Intel Xeon).", "r²SCAN+rVV10 single point of a slab in our DFT code, 3 runs (40 to 60 atoms): 117 to 296 s each on 16 vCPUs (AMD EPYC, Intel Xeon)."]}